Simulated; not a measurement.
{"formula": "Sr2As2S5", "space_group": "Pca2_1", "property": "effective masses", "method": {"name": "r²SCAN without spin–orbit coupling or phonons, as the bare bands' conductivity masses, averaged over each edge's carriers at 300 K", "program": "The DFT code and BoltzTraP2 26.3.1", "known_error": "In our tests against HSE06 with spin–orbit coupling, r²SCAN's mean masses were 8% off for the electrons of 12 semiconductors and 13% off for the holes of nine, which were mostly too light."}, "notes": ["A carrier's mass is the harmonic mean over directions.", "The distance to the next band is the least at one k-point, among the states within 0.1 eV of the edge.", "Coordinates of k are in the reciprocal axes of the conventional cell.", "The remaining notes are on the crystal's structure and ground state.", "The gap in r²SCAN is typically 20 to 30% too narrow, by our tests."], "values": {"electron_mass_mₑ": 0.4, "electron_masses_by_direction_mₑ": {"along b": 0.32, "along c": 0.46, "along a": 0.46}, "electron_density_of_states_mass_mₑ": 0.64, "effective_density_of_conduction_states_at_300_K_per_cm3": 1.3e+19, "conduction_bottom_at": "near k = (0, 0.5, 0.47)", "distance_to_the_next_conduction_band_eV": 0.0, "hole_mass_mₑ": 0.96, "hole_masses_by_direction_mₑ": {"along a": 0.63, "along c": 1.1, "along b": 1.7}, "hole_density_of_states_mass_mₑ": 1.4, "effective_density_of_valence_states_at_300_K_per_cm3": 4.3e+19, "valence_top_at": "near k = (0, 0.5, 0.47)", "distance_to_the_next_valence_band_eV": 0.0}, "structure": {"cell": {"a": 17.087, "b": 8.996, "c": 11.621}, "sites": [["Sr", "4a", 0.0715, 0.0009, 0], ["Sr", "4a", 0.0789, 0.5026, 0.011], ["Sr", "4a", 0.1762, 0.4969, 0.3403], ["Sr", "4a", 0.1791, 0.9807, 0.3508], ["As", "4a", 0.0043, 0.7191, 0.2725], ["As", "4a", 0.1267, 0.1355, 0.6564], ["As", "4a", 0.1292, 0.7619, 0.7003], ["As", "4a", 0.2415, 0.266, 0.0781], ["S", "4a", 0.0002, 0.4735, 0.2668], ["S", "4a", 0.038, 0.9464, 0.7334], ["S", "4a", 0.0483, 0.7496, 0.4529], ["S", "4a", 0.0726, 0.1985, 0.4874], ["S", "4a", 0.1164, 0.7608, 0.1765], ["S", "4a", 0.133, 0.2266, 0.177], ["S", "4a", 0.1838, 0.7486, 0.8754], ["S", "4a", 0.1969, 0.2373, 0.8963], ["S", "4a", 0.2129, 0.9378, 0.6138], ["S", "4a", 0.2443, 0.508, 0.5896]], "relaxed_in": "r²SCAN", "starting_structure": "a guess, made by putting other elements into another crystal's structure, and relaxing or resizing it with learned potentials"}, "ground_state": {"method": "r²SCAN", "program": "dft", "energy_above_hull_meV_per_atom": 0, "magnetic_order": "none"}, "run_times": {"this_property": ["r²SCAN single point with band energies, 7 runs (72 atoms, 8 k-points): from 19 s (bands at 1 k-point) to 15 min (bands at 320 k-points) on 16 vCPUs (AMD EPYC), summing to 51 min.", "BoltzTraP2, band interpolation and Boltzmann transport (72 atoms, 10 bands, 530 irreducible k-points): 8 s on 4 vCPUs (AMD EPYC).", "Together these used 14 vCPU-hours."]}}